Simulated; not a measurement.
{"material": "Pnma LaFeO₃(100) on Cmce BaSiN₂(010)", "family": "junctions of semiconductors and insulators", "design": {"substrate": "BaSiN2", "film": "LaFeO3", "fit": 1}, "method": "One abrupt interface between two stoichiometric slabs in vacuum, at 0 K, with the film strained to the substrate. Indices are on the axes of each space group's standard setting. Each crystal was relaxed beforehand in r²SCAN+rVV10 in VASP. The learned potential PET-MAD ranked its faces and endings, and with D3 chose the arrangement, and but for magnetic metals and some other magnets set the film's thinning and inner displacements and each slab's far face, which DFT holds as they are. r²SCAN+rVV10 in our DFT code (PAW, 480 eV, dipole correction) relaxed up to 6 Å on each side of the interface, and the same atoms of each slab alone, for up to three pairs of endings. The values are those of the pair with the highest work of separation less the cost of its two cuts, which is the potential's less what the bare slabs gain in DFT. Band edges are those of the unstrained bulk crystals in HSE06, plus any spin–orbit shift from r²SCAN in VASP, lined up by the atoms' potentials in each slab's middle, and followed to the interface along any field there.", "check_against_measurements": {"summary": "The valence offsets were compared with published measurements on 103 pairs, whatever face was measured, and the conduction offsets on 40, many of them derived from measured gaps. They were 0.91 and 0.93 eV off (root mean square). Half of the valence offsets were within 0.38 eV, but 19 missed by over 1 eV, and the worst by 3.9 eV. Sorted afterwards, those with a face that is said to be made neutral by a partly filled plane, or with a warning of a field, did no better than predicting no change, and those with a gap of over 6 eV were about 1.2 eV off. The work and the dipole are unchecked. About a fifth of the library was added after this comparison: most of its magnets, ordered alloys and semimetals, every crystal of over 24 atoms, and those with Pr, Nd or a noble gas.", "properties": {"valence offset": {"bar": "missed, with a mean error in a change of 0.92 eV, against a bar of 0.35 and 1.76 for predicting no change", "least_change_taken_as_resolved": "0.95 eV"}, "conduction offset": {"bar": "missed, with a mean error in a change of 0.70 eV, against a bar of 0.35 and 1.42 for predicting no change", "least_change_taken_as_resolved": "0.95 eV"}}}, "known_limit": "Our DFT code often warns that a k-mesh, which is shifted off Γ, lacks the crystal's symmetry. For 107 bulk crystals with that warning, the HSE06 gaps were within 0.1 eV of VASP's. Its effect on the slabs is untested.", "warnings": ["HSE06 can miss a magnet's gap by over 1 eV. It makes those of iron(III)'s and chromium(III)'s oxides too wide, and those of manganese(II)'s compounds too narrow.", "Nothing tests how far the two crystals would react in time, or whether this interface could be grown. Other faces, endings or oxygen contents can give very different values."], "caution": "Some of these results are doubtful; see the notes after them.", "substrate": {"formula": "BaSiN2", "space_group": "Cmce", "lattice_lengths_A": [5.599, 11.371, 7.574], "face": "(010)", "cells_in_the_ending": 1, "outer_planes_before_relaxing": "Ba₂, N₄ at 0.7 Å, Si₂ at 1.3 Å, Si₂ at 2.4 Å", "on_the_relaxed_bare_face": "each element's outermost atom lies at a depth of 0.0 Å for Ba, 0.6 Å for N and 1.2 Å for Si", "hse06_gap_eV": 4.14, "r2scan_rvv10_gap_without_spin_orbit_coupling_eV": 3.4, "spin_orbit_coupling_included": true, "bare_ionisation_energy_eV": 2.33, "bare_electron_affinity_eV": -1.81}, "film": {"formula": "LaFeO3", "space_group": "Pnma", "lattice_lengths_A": [5.544, 7.82, 5.533], "face": "(100)", "cells_in_the_ending": 1, "outer_planes_before_relaxing": "O, O at 0.4 Å, LaFe₂O₂ at 1.5 Å, La at 1.7 Å (the cut goes through a plane of O₂, and leaves it partly filled, with O)", "on_the_relaxed_bare_face": "each element's outermost atom lies at a depth of 0.0 Å for O, 0.9 Å for Fe and 1.1 Å for La", "space_group_note": "The group is that without the spins. The cell was relaxed in a magnetic order of lower symmetry.", "note": "The lattice lengths are the unstrained crystal's, and the bare levels the strained film's.", "hse06_gap_eV": 3.66, "r2scan_rvv10_gap_without_spin_orbit_coupling_eV": 1.7, "spin_orbit_coupling_included": false, "bare_ionisation_energy_eV": 6.78, "bare_electron_affinity_eV": 3.12}, "fit": "1 cell of LaFeO₃(100) on 1 of BaSiN₂(010), with [001] along [100], in 42.4 Å² and 134 atoms; the film is strained by +1.2% and −3.1% in the plane and +0.9% along its normal", "values": {"valence_offset_eV": -2.15, "conduction_offset_eV": -2.63, "work_of_separation_J_per_m2": 0.78, "shortest_distance_across_A": 2.63, "interface_dipole_eV": 2.3, "alignment": "staggered (type II), with the lower conduction edge in LaFeO₃ and the higher valence edge in BaSiN₂"}, "standard_errors": {"work_of_separation_J_per_m2": 0.04, "valence_offset_eV": 0.01, "conduction_offset_eV": 0.01, "interface_dipole_eV": 0.05, "shortest_distance_across_A": 0.01}, "definitions": {"valence_offset_eV": "The film's valence edge less the substrate's.", "conduction_offset_eV": "The film's conduction edge less the substrate's.", "work_of_separation_J_per_m2": "The energy to part the interface into two relaxed slabs, with the film still strained.", "shortest_distance_across_A": "The shortest distance between an atom of the substrate and one of the film.", "interface_dipole_eV": "How far joining raises the film's levels against the substrate's, from where a common vacuum level puts them.", "standard_errors": "Rough allowances for tied endings, a field in a slab, charge in r²SCAN's bands or a semimetal's gap on the k-mesh. They aren't statistical, and leave out the method's own error."}, "search": ["the learned potential PET-MAD, with D3's dispersion, relaxed 32 placings of 2 pairs of endings, and has a work of separation of 0.83 J/m² for this one", "BaSiN₂ ends, before relaxing and in one cell of its face, in Ba₂, N₄ at 0.7 Å, Si₂ at 1.3 Å, Si₂ at 2.4 Å", "LaFeO₃ ends, before relaxing and in one cell of its face, in O, O at 0.4 Å, LaFe₂O₂ at 1.5 Å, La at 1.7 Å (the cut goes through a plane of O₂, and leaves it partly filled, with O)", "the potential has no spin, and was given Ga in place of Fe"], "other_endings": ["in the same DFT with LaFeO₃ ending in O₂, LaFe₂O₂ at 1.2 Å, La at 1.4 Å, O₂ at 2.4 Å, which ranks 0.10 J/m² behind: valence offset −2.18 eV, conduction offset −2.66 eV, dipole +2.20 eV and work of separation 0.70 J/m², with a bare ionisation energy of 6.71 eV for LaFeO₃ and O–Ba nearest across (its joined cell's furthest atom, of O, moved 0.49 Å; less sure, for next to no gap in the joined cell and states deep in a bare slab's gap)", "another pair of endings ties with the first, in this ranking or in the potential's alone, so its values could have come first"], "bonding": "shortest distance across 2.63 Å (O–Ba, the film's atom first); contacts within 1.17 times their covalent radii and 0.7 Å of both atoms' shortest: O–Ba 4.7 per nm² at 2.63–2.67 Å", "magnetism": ["bulk LaFeO₃ is antiferromagnetic, with 4.0 µB on Fe, which came lowest from 4 collinear starts in VASP's r²SCAN before it was relaxed, by 93 meV for each magnetic atom; longer and non-collinear orders weren't tried, and the real crystal's may differ", "in our DFT code's spheres, which differ from VASP's, its magnetic atoms nearest the interface have 3.4 to 3.6 µB on Fe, against 3.6 µB on Fe at the bare face; inside the slab they have 3.7 µB on Fe", "LaFeO₃'s cells are counted as magnetic ones, and its slab's moments needn't cancel", "LaFeO₃'s edges leave out spin–orbit coupling", "with spins started as in the bulk, the joined cell has 0.0 µB, and its parts 0.0"], "moments_of_the_structures_atoms_bohr_magnetons": [0.0, -0.0, -0.0, -0.0, -0.0, -0.0, 0.0, -0.0, -0.0, 0.0, -0.0, -0.0, -0.0, -0.0, 0.0, 0.0, -0.0, -0.0, -0.0, -0.0, -0.0, -0.0, 0.0, 0.0, 0.0, 0.0, -0.0, -0.0, -0.0, -0.0, 0.0, 0.0, -0.0, -0.0, -0.0, -0.0, -0.0, -0.0, 0.0, 0.0, 0.0, 0.0, -0.0, -0.0, -0.0, -0.0, 0.0, 0.0, -0.0, -0.0, -0.09, -0.09, -0.03, -0.03, 0.0, 0.0, 0.0, 0.0, -0.05, -0.05, -0.01, -0.02, -0.0, 0.0, -0.19, 0.18, -0.0, -0.0, 3.6, -3.53, -0.06, 0.0, -0.07, 0.04, 0.11, 0.06, -0.0, -0.02, -3.65, 3.7, -0.01, -0.0, -0.03, -0.02, -0.0, -0.03, -0.0, 0.0, 3.73, -3.73, 0.0, -0.0, -0.0, 0.01, 0.01, -0.0, -0.0, -0.0, -3.73, 3.73, -0.0, -0.0, 0.01, -0.0, -0.01, 0.01, 0.0, 0.0, 3.73, -3.72, 0.0, -0.0, -0.0, -0.0, -0.01, -0.01, 0.0, -0.0, -3.66, 3.72, -0.0, -0.0, 0.06, 0.08, -0.01, 0.01, 0.0, 0.01, 3.63, -3.4, 0.06, 0.0, 0.14, -0.08], "structure": {"cell_A": [[5.599, 0.0, 0.0], [0.0, 7.574, 0.0], [0.0, 0.0, 56.0]], "symbols": "Ba Ba N N N N Si Si Si Si N N N N Ba Ba Ba Ba N N N N Si Si Si Si N N N N Ba Ba Ba Ba N N N N Si Si Si Si N N N N Ba Ba Ba Ba N N N N Si Si Si Si N N N N Ba Ba O O La O Fe Fe O La O O O O La O Fe Fe O La O O O O La O Fe Fe O La O O O O La O Fe Fe O La O O O O La O Fe Fe O La O O O O La O Fe Fe O La O O O O La O Fe Fe O La O O", "substrate_atoms": 64, "positions_from_the_learned_potential_A": [[2.8, 0.37, 6.89], [0.0, 3.43, 6.88], [2.8, 3.13, 7.6], [5.6, 0.67, 7.6], [1.4, 5.69, 7.68], [4.2, 5.69, 7.68], [2.8, 4.82, 8.16], [0.0, 6.56, 8.16], [2.8, 2.72, 9.32], [0.0, 1.09, 9.32], [4.2, 1.9, 9.89], [1.4, 1.9, 9.88], [2.8, 4.39, 9.89], [0.0, 6.99, 9.89], [2.8, 7.06, 10.61], [0.0, 4.32, 10.62], [0.0, 0.49, 12.56], [2.8, 3.3, 12.56], [0.0, 3.18, 13.28], [2.8, 0.61, 13.28], [4.2, 5.68, 13.33], [1.4, 5.68, 13.33], [0.0, 4.85, 13.87], [2.8, 6.51, 13.87], [5.6, 2.72, 14.99], [2.8, 1.06, 14.99], [1.4, 1.89, 15.54], [4.2, 1.89, 15.54], [0.0, 4.4, 15.59], [2.8, 6.96, 15.59], [5.6, 7.08, 16.3], [2.8, 4.28, 16.3], [2.8, 0.49, 18.25], [0.0, 3.3, 18.25], [2.8, 3.18, 18.96], [0.0, 0.61, 18.96], [1.4, 5.68, 19.01], [4.2, 5.68, 19.01], [2.8, 4.85, 19.56], [0.0, 6.51, 19.56], [2.8, 2.72, 20.68], [5.6, 1.06, 20.68], [4.2, 1.89, 21.22], [1.4, 1.89, 21.22], [2.8, 4.4, 21.27], [0.0, 6.96, 21.27], [2.8, 7.08, 21.99], [5.6, 4.28, 21.99], [5.59, 0.51, 23.98], [2.79, 3.23, 23.97], [5.57, 3.17, 24.64], [2.79, 0.57, 24.64], [4.19, 5.66, 24.62], [1.39, 5.65, 24.63], [5.58, 4.85, 25.22], [2.79, 6.46, 25.22], [5.58, 2.74, 26.39], [2.78, 1.0, 26.39], [1.38, 1.87, 26.83], [4.18, 1.87, 26.87], [5.58, 4.43, 26.93], [2.79, 6.89, 26.93], [5.59, 7.17, 27.71], [2.77, 4.14, 27.73], [3.48, 7.57, 49.12], [5.25, 3.75, 49.04], [4.37, 5.75, 48.03], [1.6, 1.86, 48.15], [1.23, 3.77, 48.04], [1.85, 0.01, 48.18], [1.17, 5.84, 48.18], [4.25, 1.95, 47.98], [2.69, 7.38, 46.51], [2.9, 4.01, 47.07], [5.51, 0.24, 46.63], [0.2, 3.6, 46.4], [1.41, 5.7, 45.4], [3.78, 1.95, 45.34], [4.21, 3.78, 45.24], [4.16, 0.04, 45.27], [4.52, 5.67, 45.29], [1.37, 1.81, 45.22], [2.68, 7.28, 43.96], [2.62, 4.08, 44.09], [5.43, 0.25, 43.73], [5.43, 3.52, 43.73], [4.19, 5.67, 42.68], [1.81, 1.89, 42.6], [1.41, 3.78, 42.52], [1.41, 7.57, 42.52], [1.0, 5.67, 42.43], [4.22, 1.88, 42.35], [2.99, 7.31, 41.3], [2.99, 4.04, 41.3], [0.19, 0.25, 40.93], [0.19, 3.52, 40.93], [1.42, 5.67, 39.88], [3.8, 1.88, 39.8], [4.21, 3.78, 39.72], [4.21, 7.57, 39.72], [4.61, 5.67, 39.63], [1.39, 1.88, 39.56], [2.63, 7.31, 38.5], [2.63, 4.04, 38.51], [5.43, 0.25, 38.13], [5.43, 3.52, 38.14], [4.19, 5.67, 37.08], [1.81, 1.89, 37.01], [1.41, 3.78, 36.92], [1.41, 7.57, 36.92], [1.0, 5.67, 36.83], [4.22, 1.88, 36.76], [2.99, 7.31, 35.71], [2.99, 4.04, 35.71], [0.14, 0.27, 35.44], [0.2, 3.51, 35.31], [1.44, 5.72, 34.3], [3.9, 1.88, 34.08], [4.2, 3.78, 34.2], [4.24, 7.53, 34.17], [4.61, 5.63, 34.07], [1.41, 1.87, 34.04], [2.86, 7.3, 32.69], [2.64, 4.0, 33.02], [0.1, 0.15, 32.89], [5.53, 3.56, 32.37], [4.29, 5.62, 31.51], [1.71, 1.77, 31.3], [1.64, 3.79, 31.4], [1.17, 7.52, 31.36], [1.22, 5.65, 31.08], [4.15, 1.81, 31.36], [3.25, 3.84, 30.36], [5.12, 0.01, 30.31]], "relaxed_positions_A": [[2.8, 0.37, 6.89], [0.0, 3.43, 6.88], [2.8, 3.13, 7.6], [5.6, 0.67, 7.6], [1.4, 5.69, 7.68], [4.2, 5.69, 7.68], [2.8, 4.82, 8.16], [0.0, 6.56, 8.16], [2.8, 2.72, 9.32], [0.0, 1.09, 9.32], [4.2, 1.9, 9.89], [1.4, 1.9, 9.88], [2.8, 4.39, 9.89], [0.0, 6.99, 9.89], [2.8, 7.06, 10.61], [0.0, 4.32, 10.62], [0.0, 0.49, 12.56], [2.8, 3.3, 12.56], [0.0, 3.18, 13.28], [2.8, 0.61, 13.28], [4.2, 5.68, 13.33], [1.4, 5.68, 13.33], [0.0, 4.85, 13.87], [2.8, 6.51, 13.87], [5.6, 2.72, 14.99], [2.8, 1.06, 14.99], [1.4, 1.89, 15.54], [4.2, 1.89, 15.54], [0.0, 4.4, 15.59], [2.8, 6.96, 15.59], [5.6, 7.08, 16.3], [2.8, 4.28, 16.3], [2.8, 0.49, 18.25], [0.0, 3.3, 18.25], [2.8, 3.18, 18.96], [0.0, 0.61, 18.96], [1.4, 5.68, 19.01], [4.2, 5.68, 19.01], [2.8, 4.85, 19.56], [0.0, 6.51, 19.56], [2.8, 2.72, 20.68], [5.6, 1.06, 20.68], [4.2, 1.89, 21.22], [1.4, 1.89, 21.22], [2.8, 4.4, 21.27], [0.0, 6.96, 21.27], [2.8, 7.08, 21.99], [5.6, 4.28, 21.99], [5.59, 0.51, 23.96], [2.79, 3.25, 23.96], [5.58, 3.2, 24.64], [2.79, 0.56, 24.64], [4.19, 5.67, 24.64], [1.39, 5.66, 24.64], [5.59, 4.87, 25.23], [2.79, 6.46, 25.23], [5.58, 2.76, 26.38], [2.78, 1.0, 26.38], [1.38, 1.88, 26.78], [4.18, 1.88, 26.8], [5.58, 4.43, 26.94], [2.79, 6.9, 26.94], [5.58, 7.18, 27.72], [2.78, 4.15, 27.73], [3.51, 7.57, 49.12], [5.28, 3.75, 49.04], [4.4, 5.76, 48.03], [1.63, 1.86, 48.16], [1.26, 3.77, 48.04], [1.87, 0.02, 48.18], [1.2, 5.85, 48.19], [4.28, 1.96, 47.98], [2.72, 7.39, 46.52], [2.93, 4.02, 47.08], [5.54, 0.24, 46.64], [0.23, 3.61, 46.41], [1.43, 5.71, 45.41], [3.81, 1.95, 45.34], [4.23, 3.78, 45.24], [4.19, 0.04, 45.27], [4.54, 5.67, 45.3], [1.4, 1.82, 45.23], [2.71, 7.28, 43.96], [2.65, 4.09, 44.1], [5.46, 0.26, 43.74], [5.45, 3.53, 43.74], [4.22, 5.68, 42.69], [1.84, 1.89, 42.61], [1.43, 3.79, 42.52], [1.44, 7.57, 42.52], [1.03, 5.68, 42.44], [4.25, 1.89, 42.36], [3.01, 7.31, 41.31], [3.02, 4.04, 41.31], [0.22, 0.26, 40.94], [0.22, 3.53, 40.94], [1.45, 5.68, 39.89], [3.83, 1.89, 39.81], [4.24, 3.78, 39.72], [4.24, 7.57, 39.73], [4.64, 5.68, 39.64], [1.42, 1.89, 39.56], [2.66, 7.31, 38.51], [2.66, 4.04, 38.51], [5.46, 0.26, 38.14], [5.45, 3.53, 38.14], [4.22, 5.68, 37.09], [1.84, 1.89, 37.01], [1.43, 3.79, 36.93], [1.44, 7.57, 36.93], [1.03, 5.68, 36.84], [4.25, 1.89, 36.76], [3.01, 7.31, 35.71], [3.02, 4.04, 35.71], [0.17, 0.32, 35.44], [0.22, 3.47, 35.33], [1.47, 5.73, 34.27], [3.85, 1.87, 34.09], [4.25, 3.77, 34.15], [4.26, 7.54, 34.15], [4.66, 5.64, 34.1], [1.41, 1.89, 33.98], [2.86, 7.28, 32.69], [2.62, 4.03, 32.99], [0.12, 0.16, 32.84], [5.49, 3.54, 32.43], [4.29, 5.62, 31.49], [1.68, 1.81, 31.27], [1.64, 3.79, 31.35], [1.21, 7.51, 31.27], [1.19, 5.61, 31.05], [4.15, 1.8, 31.35], [3.31, 3.84, 30.32], [5.01, -0.01, 30.26]], "largest_force_eV_per_A": 0.069}, "notes_on_the_results": {"warnings": ["Alone, the slab of BaSiN₂ has states deep in its gap, as a face that isn't fully reconstructed does. Its bare levels, the dipole and the work may therefore be far from a real surface's, and so may the line-up where the crystals hardly bond.", "LaFeO₃'s bare levels, and so the dipole, are those of its partly filled plane, and may be far from a real surface's. So may the line-up, where the crystals hardly bond.", "The joined cell has next to no gap in r²SCAN, so the offsets depend on how the states there are filled."]}, "run_times": ["structure search with the learned potential PET-MAD and D3 (134 atoms): 339 s on 16 vCPUs (AMD EPYC).", "r²SCAN+rVV10 potentials and edges of a bulk crystal in our DFT code, 2 runs (16 to 20 atoms): 5 to 11 s each on 16 vCPUs (AMD EPYC).", "HSE06 band edges of a bulk crystal in our DFT code, 2 runs (16 to 20 atoms): 11 to 29 s each on 16 vCPUs (AMD EPYC, Intel Xeon).", "r²SCAN+rVV10 relaxation of a slab in our DFT code, 6 runs (64 to 134 atoms): 35 to 4,413 s each on 16 vCPUs (AMD EPYC, Intel Xeon).", "r²SCAN+rVV10 single point of a slab in our DFT code, 5 runs (64 to 134 atoms): 39 to 1,497 s each on 16 vCPUs (AMD EPYC, Intel Xeon)."]}